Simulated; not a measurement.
{"formula": "Rb2ZrH6", "space_group": "Ama2", "property": "effective masses", "method": {"name": "r²SCAN without spin–orbit coupling or phonons, as the bare bands' conductivity masses, averaged over each edge's carriers at 300 K", "program": "The DFT code and BoltzTraP2 26.3.1", "known_error": "In our tests against HSE06 with spin–orbit coupling, r²SCAN's mean masses were 8% off for the electrons of 12 semiconductors and 13% off for the holes of nine, which were mostly too light."}, "notes": ["A carrier's mass is the harmonic mean over directions.", "The distance to the next band is the least at one k-point, among the states within 0.1 eV of the edge.", "Coordinates of k are in the reciprocal axes of the conventional cell.", "The remaining notes are on the crystal's structure and ground state.", "The gap in r²SCAN is typically 20 to 30% too narrow, by our tests."], "structure": {"cell": {"a": 6.529, "b": 11.951, "c": 6.735}, "sites": [["Rb", "8c", 0.0022, 0.1632, 0], ["Zr", "4b", 0.25, 0.4635, 0.0301], ["H", "4a", 0, 0, 0.3238], ["H", "4b", 0.25, 0.3239, 0.1751], ["H", "4b", 0.25, 0.3357, 0.8409], ["H", "4b", 0.25, 0.4879, 0.3187], ["H", "8c", 0.0498, 0.0899, 0.5904]], "relaxed_in": "r²SCAN", "starting_structure": "a guess, made by putting other elements into another crystal's structure, and relaxing or resizing it with learned potentials"}, "values": {"electron_mass_mₑ": 1.5, "electron_masses_by_direction_mₑ": {"along b": 1.1, "along a": 1.3, "along c": 3.5}, "electron_density_of_states_mass_mₑ": 1.6, "effective_density_of_conduction_states_at_300_K_per_cm3": 5.3e+19, "conduction_bottom_at": "zone-boundary point k = (0, 1, 0)", "distance_to_the_next_conduction_band_eV": 0.05, "hole_mass_mₑ": 1.7, "hole_masses_by_direction_mₑ": {"along a": 1.1, "along b": 1.5, "along c": 4.7}, "hole_density_of_states_mass_mₑ": 1.8, "effective_density_of_valence_states_at_300_K_per_cm3": 6e+19, "valence_top_at": "zone-boundary point k = (0, 1, 0)", "distance_to_the_next_valence_band_eV": 0.17}, "ground_state": {"method": "r²SCAN", "program": "dft", "energy_above_hull_meV_per_atom": 0, "magnetic_order": "none"}, "notes_on_the_results": {"notes": ["The remaining notes are on the crystal's structure and ground state.", "The crystal's relaxation began in space group Cc with 18 atoms in the primitive cell, and ended within 0.03 Å of the higher symmetry of space group Ama2."]}, "run_times": {"this_property": ["r²SCAN single point with band energies, 5 runs (18 atoms, 32 k-points): from 8 s (bands at 63 k-points) to 25 s (bands at 320 k-points) on 16 vCPUs, summing to 88 s.", "BoltzTraP2, band interpolation and Boltzmann transport (18 atoms, 4 bands, 577 irreducible k-points): 4 s on 4 vCPUs (AMD EPYC).", "Together these used 24 vCPU-minutes."]}}